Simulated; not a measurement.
{"material": "Pm-3m CuAu₃(111) on R-3 ZnGeO₃(0001)", "family": "metals on semiconductors and insulators", "design": {"substrate": "ZnGeO3", "film": "CuAu3", "fit": 1}, "method": "One abrupt interface between two stoichiometric slabs in vacuum, at 0 K, with the film strained to the substrate. Indices are on the axes of each space group's standard setting. Each crystal was relaxed beforehand in r²SCAN+rVV10 in VASP. The learned potential PET-MAD ranked its faces and endings, and with D3 chose the arrangement, and but for magnetic metals and some other magnets set the film's thinning and inner displacements and each slab's far face, which DFT holds as they are. r²SCAN+rVV10 in our DFT code (PAW, 480 eV, dipole correction) relaxed up to 6 Å on each side of the interface, and the same atoms of each slab alone, for up to three pairs of endings. The values are those of the pair with the highest work of separation less the cost of its two cuts, which is the potential's less what the bare slabs gain in DFT. Band edges are those of the unstrained bulk crystals in HSE06, plus any spin–orbit shift from r²SCAN in VASP, lined up by the atoms' potentials in each slab's middle, and followed to the interface along any field there.", "check_against_measurements": {"summary": "The barriers were compared with published measurements on 249 pairs, whatever face was measured and with a pair's two barriers related by its measured gap, and were 0.45 eV off for electrons and 0.53 for holes (root mean square), with the largest misses on wide gaps. Their differences between two substrates under one metal beat predicting none, though for electrons only narrowly without the gaps of over 5 eV, but those between two metals on one substrate didn't: they were 0.44 eV off against 0.38, though 70% of those measured at 0.2 eV or more had the right sign. The works were compared with those of 62 pairs, mostly from liquid drops on ceramics or glass and then raised by 28% (the median by which the solid metals' calculated surface energies exceed their liquids' measured surface tensions), and were 0.76 J/m² too high on average, most of all on nitrides, SiC and diamond, and their differences were worse than predicting none (1.04 against 0.54 J/m²). The dipole is unchecked. Where two metals' barriers were calculated to differ by 0.65 eV or more, the measured difference was typically a third of that, so a ranking of metals is the calculation's, and may not hold in real contacts. The 25 electron barriers that were calculated at 0.6 eV or less, with 1.5 eV or more for holes, were 0.5 eV too low on average. About a fifth of the library was added after this comparison: most of its magnets, ordered alloys and semimetals, every crystal of over 24 atoms, and those with Pr, Nd or a noble gas. Eleven electron barriers with those metals, seven of them Cr's, were then 0.77 eV off, or 0.43 without Cr on BN, which was 2.2 eV too low. Three more were stopped unfinished.", "properties": {"electron barrier": {"bar": "missed, with an error in a change of substrate of 0.63 eV, against a bar of 0.40 and 1.31 for predicting no change", "least_change_taken_as_resolved": "0.65 eV"}, "hole barrier": {"bar": "missed, with an error in a change of substrate of 0.80 eV, against a bar of 0.40 and 1.71 for predicting no change", "least_change_taken_as_resolved": "0.8 eV"}}, "failed": {"a barrier's change between two metals on one substrate": "an error of 0.44 eV, against a bar of 0.40 and 0.38 for predicting no change", "work of separation": "an error in a change of 1.04 J/m², against a bar of 0.45 and 0.54 for predicting no change"}}, "known_limit": "Against measurements of liquid metals on crystals with a gap, this method's works of separation did worse than predicting no change. They are those of ideal, clean faces, and can be many times the measured ones, above all on diamond, SiC and nitrides. Our DFT code often warns that a k-mesh, which is shifted off Γ, lacks the crystal's symmetry. For 107 bulk crystals with that warning, the HSE06 gaps were within 0.1 eV of VASP's. Its effect on the slabs is untested.", "warnings": ["Nothing tests how far the two crystals would react in time, or whether this interface could be grown. Other faces, endings or oxygen contents can give very different values."], "substrate": {"formula": "ZnGeO3", "space_group": "R-3", "lattice_lengths_A": [4.965, 4.965, 13.788], "face": "(0001)", "cells_in_the_ending": 1, "outer_planes_before_relaxing": "Zn, O₃ at 0.8 Å, Ge₂ at 1.8 Å, O₃ at 2.9 Å", "on_the_relaxed_bare_face": "each element's outermost atom lies at a depth of 0.0 Å for Zn, 0.3 Å for O and 1.2 Å for Ge", "hse06_gap_eV": 4.46, "r2scan_rvv10_gap_without_spin_orbit_coupling_eV": 3.2, "spin_orbit_coupling_included": true, "bare_ionisation_energy_eV": 7.7, "bare_electron_affinity_eV": 3.24}, "film": {"formula": "CuAu3", "space_group": "Pm-3m", "lattice_lengths_A": [3.999, 3.999, 3.999], "face": "(111)", "cells_in_the_ending": 1, "outer_planes_before_relaxing": "CuAu₃, CuAu₃ at 2.3 Å", "on_the_relaxed_bare_face": "each element's outermost atom lies at a depth of 0.0 Å for Au and 0.2 Å for Cu", "note": "The lattice lengths are the unstrained crystal's, and the bare levels the strained film's.", "bare_work_function_eV": 5.13}, "fit": "3 cells of CuAu₃(111) on 4 of ZnGeO₃(0001), with [11-2] along [1-210], in 85.4 Å² and 220 atoms; the film is strained by +1.4% and +1.4% in the plane and −1.3% along its normal", "values": {"electron_barrier_eV": 1.74, "hole_barrier_eV": 2.73, "work_of_separation_J_per_m2": 1.06, "shortest_distance_across_A": 2.68, "interface_dipole_eV": 0.15}, "standard_errors": {}, "definitions": {"electron_barrier_eV": "The substrate's conduction edge less the Fermi level.", "hole_barrier_eV": "The Fermi level less the substrate's valence edge.", "work_of_separation_J_per_m2": "The energy to part the interface into two relaxed slabs, with the film still strained.", "shortest_distance_across_A": "The shortest distance between an atom of the substrate and one of the film.", "interface_dipole_eV": "How far joining raises the film's levels against the substrate's, from where a common vacuum level puts them."}, "search": ["the learned potential PET-MAD, with D3's dispersion, relaxed 32 placings, and has a work of separation of 1.05 J/m² for this one", "ZnGeO₃ ends, before relaxing and in one cell of its face, in Zn, O₃ at 0.8 Å, Ge₂ at 1.8 Å, O₃ at 2.9 Å", "CuAu₃ ends, before relaxing and in one cell of its face, in CuAu₃, CuAu₃ at 2.3 Å"], "other_endings": [], "bonding": "shortest distance across 2.68 Å (Au–Zn, the film's atom first); contacts within 1.17 times their covalent radii and 0.7 Å of both atoms' shortest: Au–Zn 10.5 per nm² at 2.68–2.75 Å, Cu–Zn 3.5 per nm² at 2.73–2.74 Å", "structure": {"cell_A": [[9.931, 0.0, 0.0], [-4.965, 8.6, 0.0], [0.0, 0.0, 43.2]], "symbols": "Zn O O O Ge Ge O O O Zn Zn O O O Ge Ge O O O Zn Zn O O O Ge Ge O O O Zn Zn O O O Ge Ge O O O Zn Zn O O O Ge Ge O O O Zn Zn O O O Ge Ge O O O Zn Zn O O O Ge Ge O O O Zn Zn O O O Ge Ge O O O Zn Zn O O O Ge Ge O O O Zn Zn O O O Ge Ge O O O Zn Zn O O O Ge Ge O O O Zn Zn O O O Ge Ge O O O Zn Zn O O O Ge Ge O O O Zn Zn O O O Ge Ge O O O Zn Zn O O O Ge Ge O O O Zn Zn O O O Ge Ge O O O Zn Cu Au Au Au Cu Au Au Au Cu Au Au Au Cu Au Au Au Cu Au Au Au Cu Au Au Au Cu Au Au Au Cu Au Au Au Cu Au Au Au Cu Au Au Au Cu Au Au Au Cu Au Au Au Cu Au Au Au Cu Au Au Au Cu Au Au Au", "substrate_atoms": 160, "positions_from_the_learned_potential_A": [[2.48, 4.3, 7.59], [1.58, 2.68, 7.87], [4.01, 1.6, 7.87], [1.86, 0.02, 7.87], [-0.0, 2.87, 8.83], [2.48, 1.43, 8.99], [0.87, 1.6, 9.98], [-1.53, 2.75, 9.98], [0.67, 4.25, 9.98], [2.48, 4.3, 10.8], [0.0, 2.87, 11.69], [4.11, 1.25, 12.48], [1.51, 0.12, 12.48], [1.83, 2.93, 12.48], [2.48, 1.43, 13.39], [2.48, 4.3, 13.69], [3.34, 0.19, 14.59], [0.97, 1.31, 14.59], [3.13, 2.8, 14.59], [-0.0, 2.87, 15.37], [2.48, 1.43, 16.3], [-0.86, 4.11, 17.08], [1.51, 2.99, 17.08], [-0.65, 1.5, 17.08], [0.0, 0.0, 17.99], [-0.0, 2.87, 18.28], [-1.62, 3.05, 19.19], [0.97, 4.18, 19.19], [0.65, 1.37, 19.19], [2.48, 1.43, 19.95], [2.48, 4.3, 20.89], [1.6, 2.69, 21.7], [4.0, 1.57, 21.68], [1.82, 0.05, 21.68], [-0.0, 2.87, 22.67], [2.48, 1.43, 22.83], [0.9, 1.61, 23.83], [-1.55, 2.72, 23.77], [0.64, 4.28, 23.79], [-0.0, 0.0, 24.38], [0.0, 8.6, 7.59], [-0.91, 6.98, 7.87], [1.53, 5.9, 7.87], [-0.62, 4.32, 7.87], [-2.48, 7.17, 8.83], [-0.0, 5.73, 8.99], [-1.62, 5.9, 9.98], [-4.01, 7.05, 9.98], [-1.82, 8.55, 9.98], [0.0, 8.6, 10.8], [-2.48, 7.17, 11.69], [1.62, 5.55, 12.48], [-0.97, 4.42, 12.48], [-0.65, 7.23, 12.48], [0.0, 5.73, 13.39], [-0.0, 8.6, 13.69], [0.86, 4.49, 14.59], [-1.51, 5.61, 14.59], [0.65, 7.1, 14.59], [-2.48, 7.17, 15.37], [0.0, 5.73, 16.3], [-3.34, 8.41, 17.08], [-0.97, 7.29, 17.08], [-3.13, 5.8, 17.08], [-2.48, 4.3, 17.99], [-2.48, 7.17, 18.28], [-4.11, 7.35, 19.19], [-1.51, 8.48, 19.19], [-1.83, 5.67, 19.19], [-0.0, 5.73, 19.95], [4.96, 0.01, 20.89], [-0.87, 7.0, 21.68], [1.53, 5.87, 21.7], [-0.64, 4.35, 21.68], [-2.48, 7.17, 22.65], [-0.0, 5.74, 22.83], [-1.59, 5.9, 23.76], [-4.03, 7.03, 23.76], [-1.84, 8.57, 23.76], [7.45, 4.3, 24.38], [-2.48, 4.3, 7.59], [6.54, 2.68, 7.87], [8.98, 1.6, 7.87], [6.82, 0.02, 7.87], [4.96, 2.87, 8.83], [7.45, 1.43, 8.99], [5.83, 1.6, 9.98], [3.43, 2.75, 9.98], [5.63, 4.25, 9.98], [7.45, 4.3, 10.8], [4.97, 2.87, 11.69], [9.07, 1.25, 12.48], [6.47, 0.12, 12.48], [6.8, 2.93, 12.48], [7.45, 1.43, 13.39], [7.45, 4.3, 13.69], [8.31, 0.19, 14.59], [5.94, 1.31, 14.59], [8.1, 2.8, 14.59], [4.97, 2.87, 15.37], [7.45, 1.43, 16.3], [4.11, 4.11, 17.08], [6.47, 2.99, 17.08], [4.32, 1.5, 17.08], [4.97, 0.0, 17.99], [4.97, 2.87, 18.28], [3.34, 3.05, 19.19], [5.94, 4.18, 19.19], [5.62, 1.37, 19.19], [7.45, 1.43, 19.94], [-2.47, 4.3, 20.89], [6.57, 2.7, 21.68], [8.98, 1.56, 21.68], [6.79, 0.04, 21.68], [4.97, 2.87, 22.67], [7.45, 1.43, 22.8], [5.86, 1.6, 23.76], [3.42, 2.72, 23.78], [5.6, 4.28, 23.83], [-0.0, 8.6, 24.38], [-4.96, 8.6, 7.59], [4.06, 6.98, 7.87], [6.5, 5.9, 7.87], [4.34, 4.32, 7.87], [2.48, 7.17, 8.83], [4.97, 5.73, 8.99], [3.35, 5.9, 9.98], [0.95, 7.05, 9.98], [3.15, 8.55, 9.98], [4.97, 8.6, 10.8], [2.48, 7.17, 11.69], [6.59, 5.55, 12.48], [3.99, 4.42, 12.48], [4.32, 7.23, 12.48], [4.97, 5.73, 13.39], [4.97, 8.6, 13.69], [5.82, 4.49, 14.59], [3.46, 5.61, 14.59], [5.62, 7.1, 14.59], [2.48, 7.17, 15.37], [4.97, 5.73, 16.3], [1.62, 8.41, 17.08], [3.99, 7.29, 17.08], [1.83, 5.8, 17.08], [2.48, 4.3, 17.99], [2.48, 7.17, 18.28], [0.86, 7.35, 19.19], [3.46, 8.48, 19.19], [3.13, 5.67, 19.19], [4.97, 5.73, 19.95], [4.96, 8.59, 20.89], [4.09, 6.98, 21.68], [6.49, 5.85, 21.68], [4.31, 4.34, 21.7], [2.48, 7.17, 22.67], [4.97, 5.73, 22.83], [3.38, 5.91, 23.79], [0.94, 7.01, 23.83], [3.13, 8.58, 23.77], [2.48, 4.3, 24.36], [4.15, 7.18, 35.44], [6.61, 2.9, 35.61], [1.65, 8.58, 35.61], [-0.79, 1.44, 35.61], [0.83, 1.44, 33.3], [8.28, 0.01, 33.28], [8.28, 2.86, 33.28], [-4.12, 7.17, 33.28], [7.45, 1.44, 31.02], [4.97, 5.74, 31.02], [0.01, 0.0, 31.02], [2.49, 7.17, 31.02], [4.14, 7.17, 28.75], [6.62, 2.86, 28.76], [1.67, 8.6, 28.76], [-0.82, 1.44, 28.76], [0.85, 1.47, 26.5], [3.33, 8.59, 26.49], [3.34, 5.78, 26.48], [-4.14, 7.17, 26.49], [4.15, 1.44, 35.44], [1.65, 5.76, 35.61], [1.65, 2.85, 35.61], [4.17, 4.31, 35.61], [5.79, 4.31, 33.3], [3.31, 2.88, 33.28], [3.31, 5.73, 33.28], [5.81, 1.44, 33.28], [2.49, 4.3, 31.02], [4.97, 0.0, 31.02], [4.97, 2.87, 31.02], [2.49, 1.44, 31.02], [4.14, 1.44, 28.75], [1.66, 5.73, 28.75], [1.66, 2.87, 28.75], [4.14, 4.3, 28.75], [5.76, 4.3, 26.51], [3.35, 2.82, 26.48], [3.33, 0.0, 26.49], [5.79, 1.42, 26.49], [-0.82, 4.31, 35.44], [1.65, 0.03, 35.61], [6.61, 5.72, 35.61], [-0.79, 7.17, 35.61], [0.83, 7.17, 33.3], [-1.65, 5.75, 33.28], [-1.65, 8.6, 33.28], [0.85, 4.3, 33.28], [-2.48, 7.17, 31.02], [0.01, 2.87, 31.02], [0.01, 5.74, 31.02], [-2.48, 4.3, 31.02], [-0.82, 4.3, 28.75], [1.67, 0.01, 28.76], [6.62, 5.74, 28.76], [-0.82, 7.16, 28.76], [0.86, 7.14, 26.5], [-1.65, 5.72, 26.49], [-1.65, 2.88, 26.49], [0.78, 4.3, 26.48]], "relaxed_positions_A": [[2.48, 4.3, 7.59], [1.58, 2.68, 7.87], [4.01, 1.6, 7.87], [1.86, 0.02, 7.87], [-0.0, 2.87, 8.83], [2.48, 1.43, 8.99], [0.87, 1.6, 9.98], [-1.53, 2.75, 9.98], [0.67, 4.25, 9.98], [2.48, 4.3, 10.8], [0.0, 2.87, 11.69], [4.11, 1.25, 12.48], [1.51, 0.12, 12.48], [1.83, 2.93, 12.48], [2.48, 1.43, 13.39], [2.48, 4.3, 13.69], [3.34, 0.19, 14.59], [0.97, 1.31, 14.59], [3.13, 2.8, 14.59], [0.0, 2.87, 15.37], [2.48, 1.43, 16.3], [-0.86, 4.11, 17.08], [1.51, 2.99, 17.08], [-0.65, 1.5, 17.08], [0.0, 0.0, 17.99], [0.0, 2.87, 18.28], [-1.62, 3.05, 19.19], [0.97, 4.18, 19.19], [0.65, 1.37, 19.19], [2.48, 1.43, 19.95], [2.48, 4.3, 20.91], [1.6, 2.69, 21.69], [4.0, 1.57, 21.68], [1.83, 0.05, 21.67], [-0.0, 2.86, 22.67], [2.48, 1.43, 22.83], [0.9, 1.61, 23.82], [-1.55, 2.72, 23.76], [0.64, 4.27, 23.78], [0.0, 0.0, 24.39], [0.0, 8.6, 7.59], [-0.91, 6.98, 7.87], [1.53, 5.9, 7.87], [-0.62, 4.32, 7.87], [-2.48, 7.17, 8.83], [-0.0, 5.73, 8.99], [-1.62, 5.9, 9.98], [-4.01, 7.05, 9.98], [-1.82, 8.55, 9.98], [0.0, 8.6, 10.8], [-2.48, 7.17, 11.69], [1.62, 5.55, 12.48], [-0.97, 4.42, 12.48], [-0.65, 7.23, 12.48], [0.0, 5.73, 13.39], [0.0, 8.6, 13.69], [0.86, 4.49, 14.59], [-1.51, 5.61, 14.59], [0.65, 7.1, 14.59], [-2.48, 7.17, 15.37], [0.0, 5.73, 16.3], [-3.34, 8.41, 17.08], [-0.97, 7.29, 17.08], [-3.13, 5.8, 17.08], [-2.48, 4.3, 17.99], [-2.48, 7.17, 18.28], [-4.11, 7.35, 19.19], [-1.51, 8.48, 19.19], [-1.83, 5.67, 19.19], [-0.0, 5.73, 19.95], [4.96, 0.01, 20.9], [-0.87, 6.99, 21.67], [1.53, 5.87, 21.69], [-0.64, 4.35, 21.68], [-2.48, 7.17, 22.65], [-0.0, 5.74, 22.83], [-1.6, 5.9, 23.76], [-4.02, 7.03, 23.76], [-1.83, 8.57, 23.76], [7.45, 4.3, 24.39], [-2.48, 4.3, 7.59], [6.54, 2.68, 7.87], [8.98, 1.6, 7.87], [6.82, 0.02, 7.87], [4.96, 2.87, 8.83], [7.45, 1.43, 8.99], [5.83, 1.6, 9.98], [3.43, 2.75, 9.98], [5.63, 4.25, 9.98], [7.45, 4.3, 10.8], [4.97, 2.87, 11.69], [9.07, 1.25, 12.48], [6.47, 0.12, 12.48], [6.8, 2.93, 12.48], [7.45, 1.43, 13.39], [7.45, 4.3, 13.69], [8.31, 0.19, 14.59], [5.94, 1.31, 14.59], [8.1, 2.8, 14.59], [4.97, 2.87, 15.37], [7.45, 1.43, 16.3], [4.11, 4.11, 17.08], [6.47, 2.99, 17.08], [4.32, 1.5, 17.08], [4.97, 0.0, 17.99], [4.97, 2.87, 18.28], [3.34, 3.05, 19.19], [5.94, 4.18, 19.19], [5.62, 1.37, 19.19], [7.45, 1.43, 19.94], [-2.47, 4.3, 20.9], [6.57, 2.69, 21.67], [8.98, 1.56, 21.67], [6.79, 0.04, 21.67], [4.97, 2.86, 22.67], [7.45, 1.43, 22.81], [5.86, 1.6, 23.76], [3.42, 2.72, 23.78], [5.6, 4.28, 23.82], [-0.0, 8.6, 24.39], [-4.96, 8.6, 7.59], [4.06, 6.98, 7.87], [6.5, 5.9, 7.87], [4.34, 4.32, 7.87], [2.48, 7.17, 8.83], [4.97, 5.73, 8.99], [3.35, 5.9, 9.98], [0.95, 7.05, 9.98], [3.15, 8.55, 9.98], [4.97, 8.6, 10.8], [2.48, 7.17, 11.69], [6.59, 5.55, 12.48], [3.99, 4.42, 12.48], [4.32, 7.23, 12.48], [4.97, 5.73, 13.39], [4.97, 8.6, 13.69], [5.82, 4.49, 14.59], [3.46, 5.61, 14.59], [5.62, 7.1, 14.59], [2.48, 7.17, 15.37], [4.97, 5.73, 16.3], [1.62, 8.41, 17.08], [3.99, 7.29, 17.08], [1.83, 5.8, 17.08], [2.48, 4.3, 17.99], [2.48, 7.17, 18.28], [0.86, 7.35, 19.19], [3.46, 8.48, 19.19], [3.13, 5.67, 19.19], [4.97, 5.73, 19.95], [4.96, 8.59, 20.9], [4.09, 6.98, 21.68], [6.49, 5.86, 21.67], [4.32, 4.34, 21.7], [2.48, 7.17, 22.67], [4.97, 5.73, 22.83], [3.38, 5.9, 23.78], [0.94, 7.01, 23.82], [3.14, 8.58, 23.76], [2.48, 4.3, 24.35], [4.14, 7.17, 35.44], [6.61, 2.89, 35.61], [1.64, 8.58, 35.61], [-0.8, 1.43, 35.61], [0.82, 1.43, 33.31], [8.27, 0.01, 33.28], [8.27, 2.86, 33.29], [-4.12, 7.17, 33.28], [7.45, 1.43, 31.02], [4.97, 5.73, 31.02], [0.0, -0.0, 31.02], [2.48, 7.16, 31.02], [4.14, 7.16, 28.77], [6.62, 2.85, 28.78], [1.66, 8.58, 28.76], [-0.83, 1.44, 28.78], [0.84, 1.46, 26.56], [3.34, 8.61, 26.52], [3.35, 5.8, 26.49], [-4.14, 7.19, 26.51], [4.14, 1.44, 35.44], [1.64, 5.76, 35.61], [1.64, 2.85, 35.61], [4.17, 4.3, 35.61], [5.79, 4.3, 33.31], [3.31, 2.87, 33.28], [3.31, 5.72, 33.29], [5.81, 1.43, 33.28], [2.48, 4.3, 31.02], [4.97, -0.0, 31.02], [4.97, 2.86, 31.02], [2.48, 1.43, 31.02], [4.14, 1.44, 28.77], [1.66, 5.72, 28.76], [1.66, 2.86, 28.75], [4.13, 4.3, 28.76], [5.79, 4.31, 26.56], [3.35, 2.84, 26.49], [3.35, 0.04, 26.53], [5.79, 1.45, 26.51], [-0.82, 4.3, 35.44], [1.64, 0.02, 35.61], [6.61, 5.71, 35.61], [-0.8, 7.17, 35.61], [0.82, 7.17, 33.31], [-1.66, 5.74, 33.28], [-1.66, 8.59, 33.29], [0.84, 4.3, 33.28], [-2.48, 7.16, 31.02], [0.0, 2.86, 31.02], [0.0, 5.73, 31.02], [-2.48, 4.3, 31.02], [-0.82, 4.3, 28.77], [1.67, -0.0, 28.78], [6.61, 5.73, 28.76], [-0.83, 7.15, 28.78], [0.85, 7.17, 26.56], [-1.63, 5.74, 26.51], [-1.64, 2.92, 26.53], [0.79, 4.32, 26.49]], "largest_force_eV_per_A": 0.026}, "run_times": ["structure search with the learned potential PET-MAD and D3 (220 atoms): 917 s on 16 vCPUs (AMD EPYC).", "r²SCAN+rVV10 potentials and edges of a bulk crystal in our DFT code (10 atoms): 5 s on 16 vCPUs (AMD EPYC).", "HSE06 band edges of a bulk crystal in our DFT code (10 atoms): 26 s on 16 vCPUs (Intel Xeon).", "r²SCAN+rVV10 relaxation of a slab in our DFT code, 3 runs (60 to 220 atoms): 51 to 1,339 s each on 16 vCPUs (Intel Xeon).", "r²SCAN+rVV10 single point of a slab in our DFT code (220 atoms): 776 s on 60 vCPUs (AMD EPYC).", "r²SCAN+rVV10 single point of a slab in our DFT code, 2 runs (60 to 160 atoms): 148 to 316 s each on 16 vCPUs (Intel Xeon)."]}